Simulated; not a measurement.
{"property": "nucleation of a metal on a surface: a small cluster, flat against heaped", "metal": "Au", "atoms": 2, "substrate": "bare GaN(10-10)", "series": ["Au clusters on bare GaN(10-10), by the number of atoms", "Clusters of 2 atoms on bare GaN(10-10), by the metal", "Clusters of 2 Au atoms, by the substrate"], "slab": "The slab was cut from the bulk crystal, with 4 bilayers and a bare, relaxed back. The lowest 2 are held. Its cell has 96 atoms.", "method": "Plane-wave PAW DFT, with a dipole correction, a 2×2 k-mesh and 0.03 eV of Gaussian smearing, from which the energies are extrapolated to none. r²SCAN+rVV10 (cutoff 510 eV) chose the structures. PBEsol (510 eV) and rev-vdW-DF2 (510 eV) relaxed those again wherever they give a value, with no wider search. All are on r²SCAN+rVV10's lattice. HSE06+D3(BJ) (510 eV) gives single points on r²SCAN+rVV10's structures. In the DFT code each final energy had a search for lower electronic states with collinear spins, which doesn't try every magnetic order. There is no spin–orbit, zero-point or thermal term, and no vibrations were calculated. The free atom is in each method's lowest state, which needn't be the real atom's.", "search": "The learned potentials PET-MAD-S v1.6.0 and PET-OMat-S v1.0.0 (with D3) and a third one relaxed 350 random, grown and altered starts, and any that split or came within 4.3 Å of its periodic image was dropped. r²SCAN+rVV10 at 450 eV on a 1×1 k-mesh shifted off Γ began to relax 11 of their low structures, and went on with 3, of which 2 had the full settings. A potential also chose some of the relaxations' steps, but every structure here ends on DFT's own forces (at most 0.06 eV/Å, or 0.08 in the other relaxed methods).", "definitions": "A cluster is heaped if an atom sits on top of others, or stands over 1.2 Å above one and clearly further from the slab, so an upright one counts. Any other is called flat, and can be tilted, puckered or even three-dimensional. Either may be a saddle. One under which a bond of the slab has parted counts apart, as reacted. Reactions, alloying and defects weren't searched for. But for their difference, the energies are of the lower of flat and heaped, and a positive binding is a gain.", "known_errors": "This method missed our own marks against measurements. In r²SCAN+rVV10, dimers' binding on metals had a median error of 47% (0.09 eV; always guessing the measured median gives 34%), too strong in 6 of 14, with the right sign in 10 of 11 changes over 0.1 eV. Lone atoms' binding, nearly all on metals, had a median error of 26% (0.53 eV; always guessing the measured median gives 15%), too strong in 21 of 26, with the right sign in 48 of 62 changes over 0.1 eV. Whether the flat cluster of six is the lower gave the observed wetting in 50 of 59 pairs, and wrongly said 'wets' in 9 and 'does not wet' in 0, while guessing that metals alone are wetted gets 50. No nitride, silica or passivated face was among these. A search of twice the effort from another seed, on 25 random pairs of this sort, ended over 0.1 eV lower for 8 of 129 structures and as much higher for 1 (by at most 1.2 eV, or 11% of that one's binding against free atoms). It found 6 forms that the first hadn't, and missed 3. With a denser mesh (and a metal one layer thicker) or a wider sheet, the binding per atom of 12 clusters of four against free atoms moved by at most 0.09 eV (2%). Heaped less flat moved by at most 0.11 eV (10% of its mean size), but for one case whose new search missed the lowest heap, by 2.0 eV.", "energies_eV": {"heaped less flat, for the whole cluster (positive if flat is lower)": {"r²SCAN+rVV10": 0.84, "PBEsol": 0.75, "rev-vdW-DF2": 0.71, "HSE06+D3(BJ)": 0.72}, "binding per atom, against lone adatoms": {"r²SCAN+rVV10": 0.6, "PBEsol": 0.71, "rev-vdW-DF2": 0.62, "HSE06+D3(BJ)": 0.64}, "binding of the last atom, against a lone adatom": {"r²SCAN+rVV10": 1.2, "PBEsol": 1.43, "rev-vdW-DF2": 1.25, "HSE06+D3(BJ)": 1.27}, "energy per atom over the bulk metal": {"r²SCAN+rVV10": 0.92, "PBEsol": 0.91, "rev-vdW-DF2": 0.75}, "binding per atom, against free atoms": {"r²SCAN+rVV10": 2.9, "PBEsol": 2.83, "rev-vdW-DF2": 2.62, "HSE06+D3(BJ)": 2.64}}, "agreement_on_the_sign": {"heaped less flat, for the whole cluster (positive if flat is lower)": "all 4 methods agree", "binding per atom, against lone adatoms": "all 4 methods agree"}, "structures_in_r²SCAN+rVV10": {"surface_cell_ang": [[10.85, 0.0], [-4.94, 9.09]], "flat": {"shape": "a line", "raised_atoms": 0, "distances_between_neighbours_ang": [2.55], "each_atom's_nearest_in_the_slab_ang": ["N 2.13", "Ga 2.56, Ga 2.89"], "heights_over_the_clean_slab's_highest_atom_but_H_ang": [1.59, 2.15], "largest_move_of_a_slab_atom_but_H_ang": 0.22, "bader_charge_e": -0.16, "atoms'_Hirshfeld_moments_muB": [0.0, 0.0], "moment_of_the_cell_muB": 0.0, "highest_filled_and_lowest_empty_level_on_the_mesh_from_the_vacuum_eV": [-5.51, -3.68], "binding_within_the_cluster_lifted_off_and_frozen_eV": 2.43, "binding_of_that_frozen_cluster_to_the_slab_eV": 3.36, "distance_to_its_periodic_image_ang": 8.4, "atoms_from_its_middle_ang": ["Au 1.09 -0.59 -0.28", "Au -1.09 0.59 0.28"], "nearest_slab_atoms_ang": ["N 2.23 -1.50 -1.84", "Ga -2.10 -0.07 -1.98", "Ga 0.60 1.37 -1.93", "Ga 0.49 -1.72 -2.78", "N -3.02 1.53 -1.87", "N -0.40 -0.01 -2.87", "Ga 3.35 -0.17 -2.68", "N -0.54 -3.02 -1.90", "N -0.23 3.02 -1.88"]}, "heaped": {"shape": "a line", "raised_atoms": 1, "distances_between_neighbours_ang": [2.48], "each_atom's_nearest_in_the_slab_ang": ["Ga 4.39", "N 2.13"], "heights_over_the_clean_slab's_highest_atom_but_H_ang": [4.23, 1.97], "largest_move_of_a_slab_atom_but_H_ang": 0.14, "bader_charge_e": -0.19, "atoms'_Hirshfeld_moments_muB": [0.0, 0.0], "moment_of_the_cell_muB": 0.0, "highest_filled_and_lowest_empty_level_on_the_mesh_from_the_vacuum_eV": [-6.06, -4.47], "binding_within_the_cluster_lifted_off_and_frozen_eV": 2.47, "binding_of_that_frozen_cluster_to_the_slab_eV": 2.49, "distance_to_its_periodic_image_ang": 9.6, "atoms_from_its_middle_ang": ["Au 0.24 -0.45 1.13", "Au -0.24 0.45 -1.13"], "nearest_slab_atoms_ang": ["N -0.56 1.03 -3.16", "Ga 0.34 -0.64 -3.25"]}}, "states_in_HSE06+D3(BJ)": {"flat": {"moment_of_the_cell_muB": 0.0, "highest_filled_and_lowest_empty_level_on_the_mesh_from_the_vacuum_eV": [-5.78, -3.19]}, "heaped": {"moment_of_the_cell_muB": 0.0, "highest_filled_and_lowest_empty_level_on_the_mesh_from_the_vacuum_eV": [-6.3, -4.01]}, "clean slab": {"band_edges_from_the_vacuum_on_a_2x2_mesh_through_Gamma_eV": [-6.27, -3.46]}, "D3's_part_of_heaped_less_flat_which_can_jump_with_coordination_eV": 0.32}, "lone_adatom": {"binding_against_the_free_atom_eV": {"r²SCAN+rVV10": 2.3, "PBEsol": 2.11, "rev-vdW-DF2": 2.0, "HSE06+D3(BJ)": 2.0}, "in_r²SCAN+rVV10": {"each_atom's_nearest_in_the_slab_ang": ["N 2.20, Ga 2.51"], "heights_over_the_clean_slab's_highest_atom_but_H_ang": [1.69], "largest_move_of_a_slab_atom_but_H_ang": 0.28, "bader_charge_e": -0.12, "atoms'_Hirshfeld_moments_muB": [0.5], "moment_of_the_cell_muB": 1.0, "highest_filled_and_lowest_empty_level_on_the_mesh_from_the_vacuum_eV": [-5.32, -4.31]}}, "free_atom's_unpaired_electrons": {"r²SCAN+rVV10": 1.0, "PBEsol": 1.0, "rev-vdW-DF2": 1.0, "HSE06+D3(BJ)": 1.0}, "bulk_metal_cohesive_energy_eV": {"r²SCAN+rVV10": 3.82, "PBEsol": 3.73, "rev-vdW-DF2": 3.37}, "clean_slab_in_r²SCAN+rVV10": {"band_edges_from_the_vacuum_on_a_2x2_mesh_through_Gamma_eV": [-5.87, -3.91]}, "run_times": ["relaxations with a learned potential, and not DFT, 5 runs (97 to 98 atoms): 1 to 10 s each on one shared H100.", "search for a cluster's structures on the learned potential PET-MAD-S v1.6.0, 2 runs (97 to 98 atoms): 263 to 455 s each on 8 vCPUs (AMD EPYC).", "search for a cluster's structures on the learned potential PET-OMat-S v1.0.0, 2 runs (97 to 98 atoms): 158 to 240 s each on 8 vCPUs (AMD EPYC).", "r²SCAN+rVV10 points of a first look at a cluster, in the DFT code, 8 runs (97 to 98 atoms): 99 to 275 s each on 8 vCPUs (AMD EPYC, Intel Xeon).", "r²SCAN+rVV10 points of a first look at a cluster (first steps chosen on PET-MAD-S v1.6.0, corrected to them), in the DFT code, 6 runs (97 to 98 atoms): 81 to 333 s each on 8 vCPUs (AMD EPYC, AMD EPYC 9755, Intel Xeon).", "r²SCAN+rVV10 points of a first look at a cluster (first steps chosen on PET-OMat-S v1.0.0, corrected to them), in the DFT code, 5 runs (97 to 98 atoms): 87 to 278 s each on 8 vCPUs (AMD EPYC, AMD EPYC 9755, Intel Xeon).", "r²SCAN+rVV10 points that relax a cluster, with the search for lower states (first steps chosen on PET-OMat-S v1.0.0, corrected to them), in the DFT code (98 atoms): 333 s on 16 vCPUs (Intel Xeon).", "r²SCAN+rVV10 points that relax a cluster, with the search for lower states, in the DFT code, 2 runs (97 to 98 atoms): 269 to 402 s each on 16 vCPUs (AMD EPYC, Intel Xeon).", "PBEsol points that relax a cluster, with the search for lower states (first steps chosen on PET-OMat-S v1.0.0, corrected to them), in the DFT code (98 atoms): 213 s on 16 vCPUs (AMD EPYC 9755).", "rev-vdW-DF2 points that relax a cluster, with the search for lower states (first steps chosen on PET-OMat-S v1.0.0, corrected to them), in the DFT code (98 atoms): 228 s on 16 vCPUs (Intel Xeon).", "HSE06+D3(BJ) single point of a cluster on its slab, with the search for lower states, in the DFT code, 3 runs (97 to 98 atoms): 877 to 1,711 s each on 32 vCPUs (AMD EPYC, AMD EPYC 9755, Intel Xeon).", "r²SCAN+rVV10 single points of a cluster lifted off its slab, with the search for lower states, in the DFT code, 2 runs (2 atoms): 58 to 86 s each on 8 vCPUs (Intel Xeon).", "PBEsol points that relax a cluster, with the search for lower states, in the DFT code, 2 runs (97 to 98 atoms): 127 to 155 s each on 16 vCPUs (AMD EPYC, Intel Xeon).", "rev-vdW-DF2 points that relax a cluster, with the search for lower states, in the DFT code, 2 runs (97 to 98 atoms): 139 to 359 s each on 16 vCPUs (AMD EPYC, Intel Xeon).", "r²SCAN+rVV10 relaxation of a clean slab (96 atoms): 117 s on 16 vCPUs (AMD EPYC).", "test of whether clusters break a slab's bonds, on the learned potential PET-MAD-S v1.6.0 (100 atoms): 181 s on 4 vCPUs (AMD EPYC).", "test of whether clusters break a slab's bonds, on the learned potential PET-OMat-S v1.0.0 (100 atoms): 151 s on 4 vCPUs (AMD EPYC).", "drawing of a cluster's random starts, 14 runs (97 to 102 atoms): 1 to 4 s each on 4 vCPUs (AMD EPYC).", "PBEsol relaxation of a clean slab, 2 runs (96 atoms): 19 to 77 s each on 16 vCPUs (AMD EPYC).", "rev-vdW-DF2 relaxation of a clean slab, 2 runs (96 atoms): 31 to 127 s each on 16 vCPUs (AMD EPYC).", "r²SCAN+rVV10 single point of a clean slab, with the search for lower states, in the DFT code (96 atoms): 79 s on 16 vCPUs (AMD EPYC).", "r²SCAN+rVV10 states of a free atom in the DFT code (1 atoms): 33 s on 8 vCPUs (AMD EPYC).", "r²SCAN+rVV10 relaxation of a bulk metal in the DFT code (1 atoms): 11 s on 8 vCPUs (AMD EPYC).", "r²SCAN+rVV10 single point of a clean slab, for its band edges, in the DFT code (96 atoms): 9 s on one H200.", "PBEsol single point of a clean slab, with the search for lower states, in the DFT code (96 atoms): 59 s on 16 vCPUs (AMD EPYC).", "PBEsol states of a free atom in the DFT code (1 atoms): 11 s on 8 vCPUs (AMD EPYC).", "PBEsol relaxation of a bulk metal in the DFT code (1 atoms): 8 s on 8 vCPUs (AMD EPYC).", "rev-vdW-DF2 single point of a clean slab, with the search for lower states, in the DFT code (96 atoms): 70 s on 16 vCPUs (AMD EPYC).", "rev-vdW-DF2 states of a free atom in the DFT code (1 atoms): 26 s on 8 vCPUs (AMD EPYC).", "rev-vdW-DF2 relaxation of a bulk metal in the DFT code (1 atoms): 9 s on 8 vCPUs (AMD EPYC).", "HSE06+D3(BJ) single point of a clean slab, with the search for lower states, in the DFT code (96 atoms): 40 s on one H100.", "HSE06+D3(BJ) states of a free atom in the DFT code (1 atoms): 36 s on 8 vCPUs (AMD EPYC).", "HSE06+D3(BJ) single point of a clean slab, for its band edges, in the DFT code (96 atoms): 11 s on one H100."]}